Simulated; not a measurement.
{"series": "Ordered monolayers: R–NH₂ → RNH₂*; bare monoclinic ZrO₂(001); 3.73 molecules per nm²", "what_changes": "the tail", "about": "These values are gathered from the members' own records, and the series may have further members that aren't given here. A pair of members is compared in the methods that have both. The methods disagree on it if two put it in opposite orders, each by more than any stated margin, and it's otherwise too close to tell if one is within that margin. Signs are counted likewise. A percentage is null where the mean size is within the margin. Agreement between methods doesn't show that they're right.", "quantities": [{"quantity": "the energy of the equation, per molecule, in eV", "methods_and_checks": ["Plane-wave PAW DFT in VASP 6.6.1, at 0 K with no vibrations. rev-vdW-DF2 relaxed the structures, and r²SCAN+rVV10, optB88-vdW and BEEF-vdW are single points on those. These calculations missed our marks against measured monolayers, as their changes of work function are off by 69 to 87%, mostly too negative, and their energies are unchecked. A second, harder search of 55 random layers found a packing over 0.1 eV lower for 3 of them, by up to 0.3 eV (16%). It moved their changes of work function, which depend strongly on the packing, by about 0.14 eV (12%) on average, and by up to 1.6 eV."], "members": [{"member": "R = butyl", "rev-vdW-DF2": -1.65, "r²SCAN+rVV10": -1.75, "optB88-vdW": -1.89, "BEEF-vdW": -1.26}, {"member": "R = phenyl", "rev-vdW-DF2": -1.52, "r²SCAN+rVV10": -1.63, "optB88-vdW": -1.76, "BEEF-vdW": -1.17}, {"member": "R = octyl", "rev-vdW-DF2": -1.97, "r²SCAN+rVV10": -2.07, "optB88-vdW": -2.35, "BEEF-vdW": -1.56}, {"member": "R = 1H,1H,2H,2H-perfluorodecyl", "rev-vdW-DF2": -1.99, "r²SCAN+rVV10": -2.23, "optB88-vdW": -2.56, "BEEF-vdW": -1.89}, {"member": "R = dodecyl", "rev-vdW-DF2": -2.32, "r²SCAN+rVV10": -2.42, "optB88-vdW": -2.83, "BEEF-vdW": -1.86}, {"member": "R = octadecyl", "rev-vdW-DF2": -2.84, "r²SCAN+rVV10": -2.95, "optB88-vdW": -3.57, "BEEF-vdW": -2.3}], "agreement": {"margin": 0.1, "all methods": {"on_each_member's_sign": {"agree": 6, "disagree": 0}, "on_each_pair's_order": {"agree": 12, "disagree": 0, "too_close_to_tell": 3}}, "r²SCAN+rVV10 against rev-vdW-DF2": {"on_each_member's_sign": {"agree": 6, "disagree": 0}, "on_each_pair's_order": {"agree": 14, "disagree": 0, "too_close_to_tell": 1}, "mean_difference": -0.127, "mean_absolute_difference_as_percent_of_the_mean_size": 6.2, "mean_absolute_difference_in_changes_between_members_as_percent_of_their_mean_size": 8.6}, "optB88-vdW against rev-vdW-DF2": {"on_each_member's_sign": {"agree": 6, "disagree": 0}, "on_each_pair's_order": {"agree": 14, "disagree": 0, "too_close_to_tell": 1}, "mean_difference": -0.445, "mean_absolute_difference_as_percent_of_the_mean_size": 21.7, "mean_absolute_difference_in_changes_between_members_as_percent_of_their_mean_size": 41.4}, "BEEF-vdW against rev-vdW-DF2": {"on_each_member's_sign": {"agree": 6, "disagree": 0}, "on_each_pair's_order": {"agree": 12, "disagree": 0, "too_close_to_tell": 3}, "mean_difference": 0.375, "mean_absolute_difference_as_percent_of_the_mean_size": 18.3, "mean_absolute_difference_in_changes_between_members_as_percent_of_their_mean_size": 29.5}}}, {"quantity": "the change of work function, in eV", "methods_and_checks": ["Plane-wave PAW DFT in VASP 6.6.1, at 0 K with no vibrations. rev-vdW-DF2 relaxed the structures, and r²SCAN+rVV10, optB88-vdW and BEEF-vdW are single points on those. These calculations missed our marks against measured monolayers, as their changes of work function are off by 69 to 87%, mostly too negative, and their energies are unchecked. A second, harder search of 55 random layers found a packing over 0.1 eV lower for 3 of them, by up to 0.3 eV (16%). It moved their changes of work function, which depend strongly on the packing, by about 0.14 eV (12%) on average, and by up to 1.6 eV."], "members": [{"member": "R = butyl", "rev-vdW-DF2": -2.69, "r²SCAN+rVV10": -2.74, "optB88-vdW": -2.7, "BEEF-vdW": -2.69}, {"member": "R = phenyl", "rev-vdW-DF2": -2.01, "r²SCAN+rVV10": -2.05, "optB88-vdW": -2.02, "BEEF-vdW": -2.02}, {"member": "R = octyl", "rev-vdW-DF2": -2.67, "r²SCAN+rVV10": -2.72, "optB88-vdW": -2.68, "BEEF-vdW": -2.68}, {"member": "R = 1H,1H,2H,2H-perfluorodecyl", "rev-vdW-DF2": -1.75, "r²SCAN+rVV10": -1.78, "optB88-vdW": -1.76, "BEEF-vdW": -1.73}, {"member": "R = dodecyl", "rev-vdW-DF2": -2.66, "r²SCAN+rVV10": -2.71, "optB88-vdW": -2.67, "BEEF-vdW": -2.67}, {"member": "R = octadecyl", "rev-vdW-DF2": -2.64, "r²SCAN+rVV10": -2.69, "optB88-vdW": -2.66, "BEEF-vdW": -2.65}], "agreement": {"margin": 0.3, "all methods": {"on_each_member's_sign": {"agree": 6, "disagree": 0}, "on_each_pair's_order": {"agree": 8, "disagree": 0, "too_close_to_tell": 7}}, "r²SCAN+rVV10 against rev-vdW-DF2": {"on_each_member's_sign": {"agree": 6, "disagree": 0}, "on_each_pair's_order": {"agree": 8, "disagree": 0, "too_close_to_tell": 7}, "mean_difference": -0.045, "mean_absolute_difference_as_percent_of_the_mean_size": 1.9, "mean_absolute_difference_in_changes_between_members_as_percent_of_their_mean_size": 1.9}, "optB88-vdW against rev-vdW-DF2": {"on_each_member's_sign": {"agree": 6, "disagree": 0}, "on_each_pair's_order": {"agree": 8, "disagree": 0, "too_close_to_tell": 7}, "mean_difference": -0.0117, "mean_absolute_difference_as_percent_of_the_mean_size": 0.5, "mean_absolute_difference_in_changes_between_members_as_percent_of_their_mean_size": 0.7}, "BEEF-vdW against rev-vdW-DF2": {"on_each_member's_sign": {"agree": 6, "disagree": 0}, "on_each_pair's_order": {"agree": 8, "disagree": 0, "too_close_to_tell": 7}, "mean_difference": -0.00333, "mean_absolute_difference_as_percent_of_the_mean_size": 0.4, "mean_absolute_difference_in_changes_between_members_as_percent_of_their_mean_size": 2.7}}}]}